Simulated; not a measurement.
{"property": "local vibrational modes of a defect", "host": "zinc-blende GaP", "formula": "GaP", "defect": "Mg on a site of Ga paired with an interstitial H", "symbol": "Mg_Ga–H_i", "charge": "0", "space_group_of_the_host": "F-43m", "series": ["Local modes of an interstitial H paired with another defect, in zinc-blende GaP", "Local modes of Mg_Ga–H_i in zinc-blende GaP, by charge", "Local modes of Mg_Ga–H_i(0) across hosts"], "method": "Every value is calculated by DFT, and not measured, in the plane-wave PAW program VASP 6.6.1, and is in the meta-GGA r²SCAN unless it's under another method's name. The cell has 64 sites, on the lattice of r²SCAN in our DFT code, with a shifted 2×2×2 k-mesh, a cutoff of 500 eV and the PAW files Ga_d_GW, H_GW, Mg and P_GW. Each run began with a rough one in PBEsol. The form and spin that it starts from were the lowest at this charge in HSE06, in a search of many sites, shapes and spins in our DFT code, on an earlier build, in which this charge is stable for some Fermi levels. That leaves out states whose carrier spreads into the host's bands. Such a search misses a lower form in about 4% of cases. r²SCAN relaxed that start, and moved each light atom (H#2 and Mg#1) by ±0.02 Å along three axes. The other force constants began as the perfect supercell's in r²SCAN, with guessed springs for new bonds. Those that a local mode needs were then calculated, by further moves along it, until at least 95% of it lay along calculated moves. That analysis is by our own code. To compare methods, r²SCAN, the screened hybrid HSE06 and the GGAs PBEsol and RPBE were each set to relax the defect in a cell of 64 sites with one k-point, and to move it there along the highest of those modes, up to three (only the highest of a degenerate set), allowing for a small change in their shape. All keep that one lattice. Each method's own would change its values. A stretch's anharmonic levels solve Schrödinger's equation on r²SCAN's curve along that mode alone. That leaves out its coupling to bends, rotation and the neighbours' own motion, which matters most for H between two atoms or in a strong hydrogen bond. There is no dispersion term, spin–orbit coupling, temperature or zero-point expansion of the lattice.", "lab_check": "For modes of H, r²SCAN passed a check against 43 measured lines, mostly stretches, in Si, Ge, III–V and II–VI compounds and oxides. Taking the anharmonic fundamental where one is given, it was 3.3% off on average and 12% at worst, and its changes between defects in one host were 15% off, with the right sign in all 61 that were over 3%. Ten of those stretches have only a harmonic value, which was 5% too high on average. With the same anharmonic shifts, HSE06 was about 4% off (mostly too high), PBEsol 6% (mostly too low) and RPBE 3%. For modes of heavier atoms, r²SCAN passed a check against 45 measured lines in semiconductors, with none in an oxide. It found no mode for one. Its harmonic values of the rest were 2.0% off on average and 9% at worst, and its changes between defects in one host were 8% off, with the right sign in 269 of the 270 that were over 3%. HSE06 was about 2% off, and PBEsol and RPBE 3 to 4% too low. Over both H and heavier atoms, 45 isotope shifts were 4.6% off. Most of the measured lines were read in abstracts, reviews and tables, and no mode in a gap of the host's bands was among them.", "known_error": "No larger cell was tried in this host. In silicon, a cell of this size with this k-mesh mostly gave wavenumbers up to 3% lower than one of 216 sites, and another structure for H beside Pt or Ag. Harder PAW files at 950 eV changed 115 defects' modes by 0.5% on average and 7% at most. Moving every atom changed three defects' by at most 0.2%. A mode near a band's edge can count as local in one cell and not in another, and one can be missed if it's weakly localised, above all in a gap, or if it lies mostly on a displaced neighbour. Under 1,000 cm⁻¹ HSE06's values, which come from its forces, are now and then rough. ", "definitions": "A local mode here lies outside the perfect crystal's phonon bands (over 1% above their top, or in a gap and 2.5% clear of them), and has at least 30% of its kinetic energy on the light atoms and their neighbours. The defect's other atoms may have modes of their own, which are given apart, and only where they were calculated and lie over 2% above the bands. The point group is that of the atoms within about 3 Å of the defect, to 0.05 Å. Modes that it makes degenerate are given as one, at their mean, since the cell's shape and its k-points can split them, and can lower the point group too. Wavenumbers are harmonic unless they're called anharmonic, and are for each element's commonest isotope. Whether a mode shows in infrared absorption or Raman scattering isn't calculated. A light atom's force constants and own wavenumbers are with every other atom held, along its three principal axes, and aren't lines of a spectrum. Its quartiles are those of the wavenumbers among which its kinetic energy along that axis is shared once all atoms move. Inside the host's bands these are rough, since they rest mostly on the perfect crystal's force constants, and are no sharp lines. A small v is a vacancy.", "notes": ["A light atom's bond is 0.8% off that of the search, whose cell had 216 sites, so this cell may be too small for it.", "RPBE has no value for a mode that may mix strongly with others in that method, or that it found unstable."], "structure_in_r²SCAN": {"shape": "One Mg lies 0.55 Å from a 4-fold site of Ga, with 1 H at 1.92 Å and 3 P at 2.39 to 2.42 Å. One H lies between the sites, with 1 P at 1.40 Å. Those two atoms are 1.92 Å apart.", "point_group": "Cs", "atoms_Å": {"Mg#1": "0.000 0.000 0.000", "H#2": "0.886 -0.880 -1.455", "P#3": "1.815 -1.814 -1.940", "P#4": "-1.162 -1.778 1.093", "P#5": "1.779 1.162 1.093", "P#6": "-1.142 1.142 -1.800", "P#7": "1.654 -1.653 3.728"}, "largest_force_left_eV/Å": 0.009}, "electrons_in_r²SCAN": {"net_spin_μB": 0, "least_gap_within_one_spin_at_the_k_point_eV": 2.31, "energies_of_other_net_spins_above_it_unrelaxed_with_64_sites_and_one_k_point_eV": {"2 μB": 2.24}}, "top_of_the_host's_phonon_bands_in_r²SCAN": "398 cm⁻¹, from the force constants of a perfect cell of 216 sites. Those lack the long-range field of the longest longitudinal optical waves, which may lie higher, or in a gap. Without that field a gap among the optical bands can also close, and a mode in it then isn't listed.", "local_modes": [{"r²SCAN_wavenumber_cm⁻¹": 2527, "degeneracy": 1, "lies": "535% above the host's phonon bands", "motion": "It mainly stretches P#3–H#2.", "shares_of_its_kinetic_energy": {"H#2": 0.97, "P#3": 0.03}, "moves_for_a_longest_of_1": {"H#2": "-0.64 0.64 0.43"}, "changes_of_bonds_with_those_moves": {"H#2–P#3": 1.02, "Mg#1–H#2": -0.92}, "direction_of_H#2's_move": "10° from a ⟨111⟩ direction", "isotopes_in_r²SCAN": [{"change": "D in place of H at H#2", "wavenumber_cm⁻¹": 1810, "shift_cm⁻¹": -717.2, "ratio_of_H's_to_D's": 1.396}], "anharmonic_in_r²SCAN": {"fundamental_cm⁻¹": "not given, as the stretch pulls on the neighbours too hard for one coordinate to describe it, which makes its harmonic value rough too", "change_in_P#3–H#2_in_Å_and_energy_in_eV": ["-0.296 1.638", "-0.148 0.318", "0.000 0.000", "0.148 0.208", "0.296 0.705", "0.444 1.403"]}, "by_method_with_64_sites_and_one_k_point_cm⁻¹": {"r²SCAN": 2443, "HSE06": 2487, "PBEsol": 2222, "RPBE": 2288}, "methods'_range_as_%_of_their_mean": 11.2}, {"r²SCAN_wavenumber_cm⁻¹": 609, "degeneracy": 1, "lies": "53% above the host's phonon bands", "motion": "H#2 moves across its bond to P#3: a bend, or wag.", "shares_of_its_kinetic_energy": {"H#2": 0.81, "P#3": 0.12, "Mg#1": 0.05}, "moves_for_a_longest_of_1": {"H#2": "-0.27 0.29 -0.92", "P#3": "0.05 -0.05 0.02"}, "changes_of_bonds_with_those_moves": {"H#2–P#3": 0.11, "Mg#1–H#2": 0.49}, "direction_of_H#2's_move": "23° from a ⟨100⟩ direction", "isotopes_in_r²SCAN": [{"change": "D in place of H at H#2", "wavenumber_cm⁻¹": 474, "shift_cm⁻¹": -135.6, "ratio_of_H's_to_D's": 1.286}, {"change": "²⁶Mg in place of ²⁴Mg at Mg#1", "wavenumber_cm⁻¹": 608, "shift_cm⁻¹": -1.1}], "note": "In a cell of 64 sites with one k-point it changed its shape, or by over 6%, so its value is less sure, and the methods aren't compared on it."}, {"r²SCAN_wavenumber_cm⁻¹": 480, "degeneracy": 1, "lies": "21% above the host's phonon bands", "shares_of_its_kinetic_energy": {"Mg#1": 0.47, "P#5": 0.2, "P#4": 0.2, "H#2": 0.08}, "moves_for_a_longest_of_1": {"Mg#1": "-0.35 -0.35 0.00", "H#2": "-0.71 -0.70 -0.01", "P#3": "0.05 0.04 0.00", "P#4": "0.10 0.25 -0.09", "P#5": "0.25 0.10 0.09"}, "changes_of_bonds_with_those_moves": {"Mg#1–P#4": -0.7, "Mg#1–P#5": 0.7}, "direction_of_Mg#1's_move": "0° from a ⟨110⟩ direction", "isotopes_in_r²SCAN": [{"change": "D in place of H at H#2", "wavenumber_cm⁻¹": 475, "shift_cm⁻¹": -5.1, "ratio_of_H's_to_D's": 1.011}, {"change": "²⁶Mg in place of ²⁴Mg at Mg#1", "wavenumber_cm⁻¹": 471, "shift_cm⁻¹": -8.6}], "by_method_with_64_sites_and_one_k_point_cm⁻¹": {"r²SCAN": 508, "HSE06": 505, "PBEsol": 479}, "methods'_range_as_%_of_their_mean": 5.8}, {"r²SCAN_wavenumber_cm⁻¹": 455, "degeneracy": 1, "lies": "14% above the host's phonon bands", "motion": "It mainly stretches P#6–Mg#1.", "shares_of_its_kinetic_energy": {"Mg#1": 0.44, "P#6": 0.27, "P#4": 0.12, "P#5": 0.11}, "moves_for_a_longest_of_1": {"Mg#1": "0.36 -0.37 0.86", "P#3": "0.04 -0.03 -0.04", "P#4": "0.17 0.40 -0.10", "P#5": "-0.40 -0.16 -0.10", "P#6": "-0.23 0.23 -0.59"}, "changes_of_bonds_with_those_moves": {"Mg#1–H#2": 0.33, "Mg#1–P#4": -0.92, "Mg#1–P#5": -0.91, "Mg#1–P#6": 1.64}, "direction_of_Mg#1's_move": "24° from a ⟨111⟩ direction", "isotopes_in_r²SCAN": [{"change": "²⁶Mg in place of ²⁴Mg at Mg#1", "wavenumber_cm⁻¹": 447, "shift_cm⁻¹": -7.6}]}, {"r²SCAN_wavenumber_cm⁻¹": 418, "degeneracy": 1, "lies": "5% above the host's phonon bands, but so near them that the longest longitudinal optical waves, which the cell lacks, may reach it", "motion": "H#2 moves across its bond to P#3: a bend, or wag.", "shares_of_its_kinetic_energy": {"H#2": 0.41, "P#3": 0.21, "P#5": 0.04, "P#4": 0.04}, "moves_for_a_longest_of_1": {"H#2": "-0.71 -0.70 0.00", "P#3": "0.09 0.09 0.00", "P#4": "-0.01 -0.05 0.02", "P#5": "-0.05 -0.01 -0.02"}, "direction_of_H#2's_move": "0° from a ⟨110⟩ direction", "isotopes_in_r²SCAN": [{"change": "D in place of H at H#2", "no_value": "It then mixes with other modes, or no longer counts as local."}]}, {"r²SCAN_wavenumber_cm⁻¹": 403, "degeneracy": 1, "lies": "1% above the host's phonon bands, but so near them that the longest longitudinal optical waves, which the cell lacks, may reach it", "motion": "It's mostly a motion of other atoms, with under a tenth of its kinetic energy on H#2 and Mg#1.", "shares_of_its_kinetic_energy": {"P#6": 0.17, "P#5": 0.16, "P#4": 0.15, "P#7": 0.07}, "moves_for_a_longest_of_1": {"Mg#1": "0.13 -0.14 0.10", "H#2": "-0.01 0.18 -0.25", "P#3": "-0.01 -0.04 0.08", "P#4": "0.02 -0.92 -0.04", "P#5": "0.95 0.03 -0.12", "P#6": "-0.06 0.14 -0.99", "P#7": "0.33 -0.21 0.47"}, "changes_of_bonds_with_those_moves": {"Mg#1–P#4": 0.57, "Mg#1–P#5": 0.59, "Mg#1–P#6": 1.04}}], "light_atoms_in_r²SCAN": [{"atom": "H#2", "neighbours_Å": {"P#3": 1.405, "Mg#1": 1.917}, "angle_between_them_°": 151, "principal_axes": [{"axis": "-0.64 0.64 0.44", "force_constant_eV/Å²": 23.1, "own_wavenumber_cm⁻¹": 2496, "quartiles_cm⁻¹": [2530, 2530, 2530]}, {"axis": "0.30 -0.32 0.90", "force_constant_eV/Å²": 1.15, "own_wavenumber_cm⁻¹": 556, "quartiles_cm⁻¹": [610, 610, 610]}, {"axis": "0.71 0.70 0.01", "force_constant_eV/Å²": 0.52, "own_wavenumber_cm⁻¹": 374, "quartiles_cm⁻¹": [340, 400, 420]}], "harmonic_zero_point_energy_saved_by_D_meV": 61}, {"atom": "Mg#1", "neighbours_Å": {"H#2": 1.917, "P#4": 2.389, "P#5": 2.389, "P#6": 2.419}, "principal_axes": [{"axis": "0.71 0.71 0.00", "force_constant_eV/Å²": 11.8, "own_wavenumber_cm⁻¹": 366, "quartiles_cm⁻¹": [170, 390, 480]}, {"axis": "-0.34 0.34 -0.88", "force_constant_eV/Å²": 10.6, "own_wavenumber_cm⁻¹": 347, "quartiles_cm⁻¹": [170, 370, 450]}, {"axis": "0.62 -0.62 -0.48", "force_constant_eV/Å²": 3.15, "own_wavenumber_cm⁻¹": 189, "quartiles_cm⁻¹": [50, 100, 150]}]}], "bonds_by_method_with_64_sites_and_one_k_point_Å": {"H#2–P#3": {"r²SCAN": 1.414, "HSE06": 1.411, "PBEsol": 1.445, "RPBE": 1.433}, "Mg#1–H#2": {"r²SCAN": 1.908, "HSE06": 1.924, "PBEsol": 1.928, "RPBE": 1.908}}, "host_crystal": {"primitive_cell_Å": ["2.7260 -2.7260 0.0000", "-2.7260 0.0000 -2.7260", "2.7260 2.7260 0.0000"], "supercell_matrices": {"64 sites": [[-2, -4, -2], [-2, 0, 2], [-2, 0, -2]]}}, "run_times": ["r²SCAN relaxation, force constants and local modes, in VASP, in the small cell, on a 2×2×2 k-mesh (65 atoms): 7,615 s on 32 vCPUs (AMD EPYC).", "r²SCAN relaxation and displacements, in VASP, in the small cell (65 atoms): 1,559 s on 16 vCPUs (AMD EPYC).", "HSE06 relaxation and displacements, in VASP, in the small cell (65 atoms): 2,724 s on 32 vCPUs (AMD EPYC).", "PBEsol relaxation and displacements, in VASP, in the small cell (65 atoms): 638 s on 16 vCPUs (AMD EPYC).", "RPBE relaxation and displacements, in VASP, in the small cell (65 atoms): 561 s on 16 vCPUs (AMD EPYC).", "r²SCAN single point at another spin, in VASP, in the small cell (65 atoms): 144 s on 16 vCPUs (AMD EPYC)."]}